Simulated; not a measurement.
{"material": "Cmcm Sr₃Sn₂O₇(100) on Pnma CaSnO₃(010)", "family": "junctions of semiconductors and insulators", "design": {"substrate": "CaSnO3", "film": "Sr3Sn2O7", "fit": 1}, "method": "One abrupt interface between two stoichiometric slabs in vacuum, at 0 K, with the film strained to the substrate. Indices are on the axes of each space group's standard setting. Each crystal was relaxed beforehand in r²SCAN+rVV10 in VASP. The learned potential PET-MAD ranked its faces and endings, and with D3 chose the arrangement, and but for magnetic metals and some other magnets set the film's thinning and inner displacements and each slab's far face, which DFT holds as they are. r²SCAN+rVV10 in our DFT code (PAW, 480 eV, dipole correction) relaxed up to 6 Å on each side of the interface, and the same atoms of each slab alone, for up to three pairs of endings. The values are those of the pair with the highest work of separation less the cost of its two cuts, which is the potential's less what the bare slabs gain in DFT. Band edges are those of the unstrained bulk crystals in HSE06, plus any spin–orbit shift from r²SCAN in VASP, lined up by the atoms' potentials in each slab's middle, and followed to the interface along any field there.", "check_against_measurements": {"summary": "The valence offsets were compared with published measurements on 103 pairs, whatever face was measured, and the conduction offsets on 40, many of them derived from measured gaps. They were 0.91 and 0.93 eV off (root mean square). Half of the valence offsets were within 0.38 eV, but 19 missed by over 1 eV, and the worst by 3.9 eV. Sorted afterwards, those with a face that is said to be made neutral by a partly filled plane, or with a warning of a field, did no better than predicting no change, and those with a gap of over 6 eV were about 1.2 eV off. The work and the dipole are unchecked. About a fifth of the library was added after this comparison: most of its magnets, ordered alloys and semimetals, every crystal of over 24 atoms, and those with Pr, Nd or a noble gas.", "properties": {"valence offset": {"bar": "missed, with a mean error in a change of 0.92 eV, against a bar of 0.35 and 1.76 for predicting no change", "least_change_taken_as_resolved": "0.95 eV"}, "conduction offset": {"bar": "missed, with a mean error in a change of 0.70 eV, against a bar of 0.35 and 1.42 for predicting no change", "least_change_taken_as_resolved": "0.95 eV"}}}, "known_limit": "Our DFT code often warns that a k-mesh, which is shifted off Γ, lacks the crystal's symmetry. For 107 bulk crystals with that warning, the HSE06 gaps were within 0.1 eV of VASP's. Its effect on the slabs is untested.", "warnings": ["Nothing tests whether the two crystals would react, or whether this interface could be grown. Other faces, endings or oxygen contents can give very different values."], "substrate": {"formula": "CaSnO3", "space_group": "Pnma", "lattice_lengths_A": [5.683, 7.885, 5.51], "face": "(010)", "cells_in_the_ending": 1, "outer_planes_before_relaxing": "O₂, Sn₂ at 0.4 Å, O₂ at 0.9 Å, Ca₂O₂ at 2.4 Å", "hse06_gap_eV": 4.21, "r2scan_rvv10_gap_without_spin_orbit_coupling_eV": 3.25, "spin_orbit_coupling_included": true, "bare_ionisation_energy_eV": 7.58, "bare_electron_affinity_eV": 3.37}, "film": {"formula": "Sr3Sn2O7", "space_group": "Cmcm", "lattice_lengths_A": [20.533, 5.791, 5.709], "face": "(100)", "cells_in_the_ending": 1, "outer_planes_before_relaxing": "Sr₂O₂, Sn₂O₂ at 1.9 Å, O₂ at 2.3 Å", "note": "The lattice lengths are the unstrained crystal's, and the bare levels the strained film's.", "hse06_gap_eV": 4.13, "r2scan_rvv10_gap_without_spin_orbit_coupling_eV": 3.16, "spin_orbit_coupling_included": true, "bare_ionisation_energy_eV": 5.1, "bare_electron_affinity_eV": 0.97}, "fit": "1 cell of Sr₃Sn₂O₇(100) on 1 of CaSnO₃(010), with [001] along [001], in 31.3 Å² and 98 atoms; the film is strained by −1.9% and −3.5% in the plane and +2.3% along its normal", "values": {"valence_offset_eV": 0.3, "conduction_offset_eV": 0.22, "work_of_separation_J_per_m2": 2.84, "shortest_distance_across_A": 2.08, "interface_dipole_eV": -2.18, "alignment": "staggered (type II), with the lower conduction edge in CaSnO₃ and the higher valence edge in Sr₃Sn₂O₇"}, "standard_errors": {}, "definitions": {"valence_offset_eV": "The film's valence edge less the substrate's.", "conduction_offset_eV": "The film's conduction edge less the substrate's.", "work_of_separation_J_per_m2": "The energy to part the interface into two relaxed slabs, with the film still strained.", "shortest_distance_across_A": "The shortest distance between an atom of the substrate and one of the film.", "interface_dipole_eV": "How far joining raises the film's levels against the substrate's, from where a common vacuum level puts them."}, "search": ["the learned potential PET-MAD, with D3's dispersion, relaxed 32 placings of 2 pairs of endings, and has a work of separation of 2.84 J/m² for this one", "CaSnO₃ ends, before relaxing and in one cell of its face, in O₂, Sn₂ at 0.4 Å, O₂ at 0.9 Å, Ca₂O₂ at 2.4 Å", "Sr₃Sn₂O₇ ends, before relaxing and in one cell of its face, in Sr₂O₂, Sn₂O₂ at 1.9 Å, O₂ at 2.3 Å"], "other_endings": ["in the same DFT with CaSnO₃ ending in Ca₂O₂, O₂ at 1.5 Å, Sn₂ at 2.0 Å, O₂ at 2.4 Å, which ranks 0.92 J/m² behind: valence offset +0.33 eV, conduction offset +0.25 eV, dipole −0.68 eV and work of separation 1.92 J/m² (its joined cell's furthest atom, of O, moved 0.45 Å)"], "bonding": "shortest distance across 2.08 Å (O–Sn, the film's atom first); contacts within 1.17 times their covalent radii and 0.7 Å of both atoms' shortest: O–Sn 6.4 per nm² at 2.08 Å, Sr–O 19.2 per nm² at 2.44–2.85 Å", "structure": {"cell_A": [[5.51, 0.0, 0.0], [0.0, 5.683, 0.0], [0.0, 0.0, 51.84]], "symbols": "Ca Ca O O O O Sn Sn O O Ca Ca O O O O Sn Sn O O Ca Ca O O O O Sn Sn O O Ca Ca O O O O Sn Sn O O Ca Ca O O O O Sn Sn O O O O Sr Sr O O Sn Sn O O Sr Sr O O O O Sn Sn O O Sr Sr O O O O Sr Sr O O Sn Sn O O Sr Sr O O O O Sn Sn O O Sr Sr O O", "substrate_atoms": 50, "positions_from_the_learned_potential_A": [[2.88, 0.35, 6.86], [5.38, 3.2, 6.86], [3.23, 2.62, 6.67], [5.04, 5.46, 6.67], [1.04, 1.75, 8.23], [1.72, 4.59, 8.23], [0.02, 0.01, 8.63], [2.74, 2.85, 8.62], [4.46, 3.94, 9.05], [3.8, 1.1, 9.05], [2.83, 5.37, 10.61], [5.44, 2.53, 10.61], [2.18, 3.06, 10.6], [0.57, 0.22, 10.6], [3.84, 1.14, 12.14], [4.42, 3.98, 12.14], [2.76, 2.84, 12.57], [0.0, 0.0, 12.57], [1.67, 4.54, 12.99], [1.09, 1.7, 12.99], [2.68, 0.31, 14.54], [0.08, 3.15, 14.54], [3.32, 2.62, 14.54], [4.94, 5.47, 14.54], [1.09, 1.7, 16.09], [1.67, 4.54, 16.09], [0.0, 0.0, 16.51], [2.76, 2.84, 16.51], [4.42, 3.98, 16.94], [3.84, 1.14, 16.94], [2.83, 5.38, 18.48], [5.43, 2.54, 18.48], [2.19, 3.06, 18.48], [0.57, 0.22, 18.48], [3.84, 1.14, 20.02], [4.42, 3.98, 20.01], [2.75, 2.84, 20.45], [0.0, 5.68, 20.45], [1.67, 4.54, 20.89], [1.08, 1.7, 20.88], [2.69, 0.29, 22.45], [0.06, 3.13, 22.44], [3.3, 2.64, 22.4], [4.96, 5.46, 22.41], [1.1, 1.68, 24.01], [1.65, 4.53, 24.06], [5.48, 0.0, 24.38], [2.77, 2.84, 24.39], [4.41, 3.98, 24.72], [3.83, 1.13, 24.67], [2.74, 5.44, 45.17], [5.49, 3.05, 45.17], [2.59, 2.92, 45.04], [5.33, 5.57, 45.04], [3.74, 1.72, 43.27], [0.99, 1.09, 43.27], [2.68, 0.0, 43.12], [5.44, 2.81, 43.12], [4.35, 4.54, 42.9], [1.6, 3.96, 42.9], [0.01, 5.67, 41.04], [2.77, 2.83, 41.04], [5.43, 2.5, 41.06], [2.68, 0.32, 41.06], [4.1, 4.25, 39.31], [1.34, 4.25, 39.32], [5.48, 2.83, 39.0], [2.72, 5.67, 39.0], [4.1, 1.41, 38.73], [1.34, 1.41, 38.73], [5.48, 5.63, 37.1], [2.72, 2.87, 37.1], [5.48, 3.12, 36.94], [2.72, 5.38, 36.93], [2.72, 2.54, 34.68], [5.48, 0.28, 34.68], [2.72, 0.02, 34.51], [5.48, 2.8, 34.51], [4.1, 4.25, 32.89], [1.34, 4.25, 32.88], [2.72, 2.83, 32.61], [5.47, 5.67, 32.61], [4.1, 1.41, 32.3], [1.34, 1.41, 32.3], [5.44, 2.85, 30.58], [2.71, 0.02, 30.54], [5.39, 5.37, 30.56], [2.83, 3.11, 30.56], [3.86, 1.14, 28.47], [1.1, 1.65, 28.78], [0.01, 5.63, 28.5], [2.71, 2.83, 28.5], [4.38, 3.97, 28.24], [1.67, 4.55, 28.53], [5.47, 2.64, 26.46], [2.81, 5.5, 26.47], [0.28, 0.12, 26.43], [2.44, 2.81, 26.44]], "relaxed_positions_A": [[2.88, 0.35, 6.86], [5.38, 3.2, 6.86], [3.23, 2.62, 6.67], [5.04, 5.46, 6.67], [1.04, 1.75, 8.23], [1.72, 4.59, 8.23], [0.02, 0.01, 8.63], [2.74, 2.85, 8.62], [4.46, 3.94, 9.05], [3.8, 1.1, 9.05], [2.83, 5.37, 10.61], [5.44, 2.53, 10.61], [2.18, 3.06, 10.6], [0.57, 0.22, 10.6], [3.84, 1.14, 12.14], [4.42, 3.98, 12.14], [2.76, 2.84, 12.57], [0.0, 0.0, 12.57], [1.67, 4.54, 12.99], [1.09, 1.7, 12.99], [2.68, 0.31, 14.54], [0.08, 3.15, 14.54], [3.32, 2.62, 14.54], [4.94, 5.47, 14.54], [1.09, 1.7, 16.09], [1.67, 4.54, 16.09], [0.0, 0.0, 16.51], [2.76, 2.84, 16.51], [4.42, 3.98, 16.94], [3.84, 1.14, 16.94], [2.83, 5.38, 18.48], [5.43, 2.54, 18.48], [2.19, 3.06, 18.48], [0.57, 0.22, 18.48], [3.84, 1.14, 20.03], [4.42, 3.98, 20.02], [2.75, 2.84, 20.44], [0.0, 5.68, 20.44], [1.67, 4.54, 20.89], [1.08, 1.7, 20.89], [2.69, 0.29, 22.44], [0.06, 3.13, 22.43], [3.3, 2.64, 22.41], [4.96, 5.46, 22.41], [1.1, 1.69, 24.02], [1.65, 4.53, 24.07], [5.48, 0.01, 24.38], [2.77, 2.84, 24.38], [4.41, 3.99, 24.73], [3.83, 1.13, 24.67], [2.74, 5.44, 45.17], [5.49, 3.05, 45.18], [2.59, 2.92, 45.04], [5.33, 5.57, 45.04], [3.74, 1.72, 43.28], [0.99, 1.09, 43.28], [2.68, -0.0, 43.12], [5.44, 2.81, 43.13], [4.35, 4.54, 42.91], [1.6, 3.96, 42.91], [0.01, 5.67, 41.04], [2.76, 2.83, 41.04], [5.43, 2.5, 41.06], [2.68, 0.31, 41.06], [4.1, 4.25, 39.31], [1.34, 4.25, 39.32], [5.47, 2.83, 39.0], [2.72, 5.67, 39.0], [4.1, 1.41, 38.73], [1.34, 1.41, 38.73], [5.47, 5.63, 37.11], [2.72, 2.86, 37.1], [5.47, 3.12, 36.94], [2.72, 5.38, 36.94], [2.71, 2.54, 34.68], [5.48, 0.28, 34.68], [2.72, 0.02, 34.52], [5.47, 2.79, 34.52], [4.1, 4.25, 32.89], [1.34, 4.25, 32.88], [2.72, 2.83, 32.62], [5.47, 5.67, 32.62], [4.1, 1.41, 32.31], [1.34, 1.41, 32.3], [5.44, 2.85, 30.58], [2.71, 0.02, 30.54], [5.4, 5.37, 30.56], [2.83, 3.11, 30.56], [3.86, 1.14, 28.47], [1.1, 1.65, 28.78], [0.01, 5.63, 28.5], [2.71, 2.83, 28.5], [4.39, 3.96, 28.25], [1.68, 4.55, 28.53], [5.47, 2.64, 26.46], [2.8, 5.49, 26.46], [0.28, 0.12, 26.44], [2.45, 2.81, 26.44]], "largest_force_eV_per_A": 0.077}, "run_times": ["structure search with the learned potential PET-MAD and D3 (98 atoms): 245 s on 16 vCPUs (Intel Xeon).", "r²SCAN+rVV10 potentials and edges of a bulk crystal in our DFT code, 2 runs (20 to 24 atoms): 6 to 11 s each on 16 vCPUs (AMD EPYC).", "HSE06 band edges of a bulk crystal in our DFT code, 2 runs (20 to 24 atoms): 8 s each on 60 vCPUs (AMD EPYC).", "r²SCAN+rVV10 relaxation of a slab in our DFT code, 5 runs (48 to 98 atoms): 30 to 180 s each on 16 vCPUs (AMD EPYC, Intel Xeon).", "r²SCAN+rVV10 single point of a slab in our DFT code, 5 runs (48 to 98 atoms): 18 to 232 s each on 16 vCPUs (AMD EPYC, Intel Xeon)."]}